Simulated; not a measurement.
{"material": "P6₃/mmc WS₂(0001) on R-3m CdCN₂(11-20)", "family": "junctions of semiconductors and insulators", "design": {"substrate": "CdCN2", "film": "WS2", "fit": 1}, "method": "One abrupt interface between two stoichiometric slabs in vacuum, at 0 K, with the film strained to the substrate. Indices are on the axes of each space group's standard setting. Each crystal was relaxed beforehand in r²SCAN+rVV10 in VASP. The learned potential PET-MAD ranked its faces and endings, and with D3 chose the arrangement, and but for magnetic metals and some other magnets set the film's thinning and inner displacements and each slab's far face, which DFT holds as they are. r²SCAN+rVV10 in our DFT code (PAW, 480 eV, dipole correction) relaxed up to 6 Å on each side of the interface, and the same atoms of each slab alone, for up to three pairs of endings. The values are those of the pair with the highest work of separation less the cost of its two cuts, which is the potential's less what the bare slabs gain in DFT. Band edges are those of the unstrained bulk crystals in HSE06, plus any spin–orbit shift from r²SCAN in VASP, lined up by the atoms' potentials in each slab's middle, and followed to the interface along any field there.", "check_against_measurements": {"summary": "The valence offsets were compared with published measurements on 103 pairs, whatever face was measured, and the conduction offsets on 40, many of them derived from measured gaps. They were 0.91 and 0.93 eV off (root mean square). Half of the valence offsets were within 0.38 eV, but 19 missed by over 1 eV, and the worst by 3.9 eV. Sorted afterwards, those with a face that is said to be made neutral by a partly filled plane, or with a warning of a field, did no better than predicting no change, and those with a gap of over 6 eV were about 1.2 eV off. The work and the dipole are unchecked. About a fifth of the library was added after this comparison: most of its magnets, ordered alloys and semimetals, every crystal of over 24 atoms, and those with Pr, Nd or a noble gas.", "properties": {"valence offset": {"bar": "missed, with a mean error in a change of 0.92 eV, against a bar of 0.35 and 1.76 for predicting no change", "least_change_taken_as_resolved": "0.95 eV"}, "conduction offset": {"bar": "missed, with a mean error in a change of 0.70 eV, against a bar of 0.35 and 1.42 for predicting no change", "least_change_taken_as_resolved": "0.95 eV"}}}, "known_limit": "Our DFT code often warns that a k-mesh, which is shifted off Γ, lacks the crystal's symmetry. For 107 bulk crystals with that warning, the HSE06 gaps were within 0.1 eV of VASP's. Its effect on the slabs is untested.", "warnings": ["Nothing tests how far the two crystals would react in time, or whether this interface could be grown. Other faces, endings or oxygen contents can give very different values."], "substrate": {"formula": "CdCN2", "space_group": "R-3m", "lattice_lengths_A": [3.533, 3.533, 14.586], "face": "(11-20)", "cells_in_the_ending": 1, "outer_planes_before_relaxing": "CdCN₂, CdCN₂ at 1.8 Å", "on_the_relaxed_bare_face": "each element's outermost atom lies at a depth of 0.0 Å for C, 0.0 Å for N and 0.1 Å for Cd", "hse06_gap_eV": 3.6, "r2scan_rvv10_gap_without_spin_orbit_coupling_eV": 2.73, "spin_orbit_coupling_included": true, "bare_ionisation_energy_eV": 5.53, "bare_electron_affinity_eV": 1.93}, "film": {"formula": "WS2", "space_group": "P6_3/mmc", "lattice_lengths_A": [3.167, 3.167, 12.419], "face": "(0001)", "cells_in_the_ending": 1, "outer_planes_before_relaxing": "S, W at 1.6 Å", "on_the_relaxed_bare_face": "each element's outermost atom lies at a depth of 0.0 Å for S and 1.5 Å for W", "note": "The lattice lengths are the unstrained crystal's, and the bare levels the strained film's.", "hse06_gap_eV": 1.5, "r2scan_rvv10_gap_without_spin_orbit_coupling_eV": 1.11, "spin_orbit_coupling_included": true, "bare_ionisation_energy_eV": 5.52, "bare_electron_affinity_eV": 4.02}, "fit": "10 cells of WS₂(0001) on 3 of CdCN₂(11-20), with [11-20] along [2-201], in 89.3 Å² and 252 atoms; the film is strained by +4.2% and −1.4% in the plane and −0.1% along its normal", "values": {"valence_offset_eV": -0.35, "conduction_offset_eV": -2.44, "work_of_separation_J_per_m2": 0.36, "shortest_distance_across_A": 2.94, "interface_dipole_eV": -0.36, "alignment": "staggered (type II), with the lower conduction edge in WS₂ and the higher valence edge in CdCN₂"}, "standard_errors": {}, "definitions": {"valence_offset_eV": "The film's valence edge less the substrate's.", "conduction_offset_eV": "The film's conduction edge less the substrate's.", "work_of_separation_J_per_m2": "The energy to part the interface into two relaxed slabs, with the film still strained.", "shortest_distance_across_A": "The shortest distance between an atom of the substrate and one of the film.", "interface_dipole_eV": "How far joining raises the film's levels against the substrate's, from where a common vacuum level puts them."}, "search": ["the learned potential PET-MAD, with D3's dispersion, relaxed 32 placings, and has a work of separation of 0.43 J/m² for this one", "CdCN₂ ends, before relaxing and in one cell of its face, in CdCN₂, CdCN₂ at 1.8 Å", "WS₂ ends, before relaxing and in one cell of its face, in S, W at 1.6 Å"], "other_endings": [], "bonding": "shortest distance across 2.94 Å (S–Cd, the film's atom first); contacts within 1.17 times their covalent radii and 0.7 Å of both atoms' shortest: none", "structure": {"cell_A": [[2.905, 5.643, 0.0], [-12.912, 5.643, 0.0], [0.0, 0.0, 56.0]], "symbols": "Cd C N N Cd C N N Cd C N N Cd C N N Cd C N N Cd C N N Cd C N N Cd C N N Cd C N N Cd C N N Cd C N N Cd C N N Cd C N N Cd C N N Cd C N N Cd C N N Cd C N N Cd C N N Cd C N N Cd C N N Cd C N N Cd C N N Cd C N N Cd C N N Cd C N N Cd C N N Cd C N N Cd C N N Cd C N N Cd C N N Cd C N N Cd C N N Cd C N N S W S S W S S W S S W S S W S S W S S W S S W S S W S S W S S W S S W S S W S S W S S W S S W S S W S S W S S W S S W S S W S S W S S W S S W S S W S S W S S W S S W S S W S S W S S W S S W S S W S S W S S W S S W S S W S S W S S W S S W S", "substrate_atoms": 132, "positions_from_the_learned_potential_A": [[-2.36, 5.64, 7.2], [-6.18, 8.46, 6.99], [-5.17, 9.16, 7.0], [-7.2, 7.77, 7.0], [-6.45, 2.82, 8.62], [-5.0, 5.64, 8.8], [-3.91, 6.21, 8.81], [-11.35, 5.08, 8.82], [-2.36, 5.64, 10.55], [-6.19, 8.46, 10.5], [-5.06, 8.96, 10.49], [-7.31, 7.97, 10.49], [-6.46, 2.82, 12.26], [-5.0, 5.64, 12.26], [-3.87, 6.12, 12.26], [-11.41, 5.17, 12.26], [-2.37, 5.64, 14.03], [-6.19, 8.46, 14.03], [-5.05, 8.94, 14.03], [-7.32, 7.99, 14.03], [-6.46, 2.82, 15.79], [-5.0, 5.64, 15.79], [-3.87, 6.12, 15.79], [-11.41, 5.17, 15.79], [-2.37, 5.64, 17.56], [-6.19, 8.46, 17.56], [-5.05, 8.94, 17.56], [-7.32, 7.99, 17.56], [-6.46, 2.82, 19.33], [-5.0, 5.64, 19.33], [-3.87, 6.12, 19.33], [-11.41, 5.17, 19.33], [-2.37, 5.64, 21.08], [-6.19, 8.46, 21.07], [-5.06, 8.95, 21.06], [-7.32, 7.98, 21.07], [-6.46, 2.83, 22.91], [-5.0, 5.65, 22.82], [-3.9, 6.18, 22.82], [-11.39, 5.1, 22.82], [-7.65, 5.64, 24.51], [-6.2, 8.46, 24.46], [-5.17, 9.11, 24.44], [-7.24, 7.81, 24.48], [-7.63, 5.64, 7.2], [-11.46, 8.46, 6.99], [-10.44, 9.16, 7.0], [0.44, 2.12, 7.0], [-8.82, 8.47, 8.62], [-10.27, 5.64, 8.8], [-9.19, 6.21, 8.81], [-0.81, 5.08, 8.82], [-7.64, 5.64, 10.55], [1.45, 2.82, 10.5], [-10.33, 8.96, 10.49], [0.33, 2.33, 10.49], [-8.82, 8.46, 12.26], [-10.28, 5.64, 12.26], [-9.14, 6.12, 12.26], [-0.86, 5.17, 12.26], [-7.64, 5.64, 14.03], [1.45, 2.82, 14.03], [-10.33, 8.94, 14.03], [0.32, 2.35, 14.03], [-8.82, 8.46, 15.79], [-10.28, 5.64, 15.79], [-9.14, 6.12, 15.79], [-0.86, 5.17, 15.79], [-7.64, 5.64, 17.56], [1.45, 2.82, 17.56], [-10.33, 8.94, 17.56], [0.32, 2.35, 17.56], [-8.82, 8.46, 19.33], [-10.28, 5.64, 19.33], [-9.14, 6.12, 19.33], [-0.86, 5.17, 19.33], [-7.64, 5.64, 21.08], [-11.46, 8.46, 21.06], [-10.33, 8.95, 21.07], [0.32, 2.34, 21.06], [-8.84, 8.46, 22.91], [-10.29, 5.63, 22.82], [-9.18, 6.16, 22.81], [-0.84, 5.12, 22.79], [2.87, 5.62, 24.52], [1.43, 2.79, 24.46], [-10.46, 9.1, 24.46], [0.41, 2.11, 24.43], [-12.91, 5.64, 7.2], [-3.82, 2.82, 6.99], [-2.8, 3.51, 7.0], [-4.83, 2.12, 7.0], [-1.18, 2.82, 8.62], [0.28, 5.64, 8.8], [1.36, 6.21, 8.81], [-6.08, 5.08, 8.82], [-12.91, 5.64, 10.55], [-3.82, 2.82, 10.5], [-2.69, 3.31, 10.49], [-4.95, 2.33, 10.49], [-1.18, 2.82, 12.26], [0.27, 5.64, 12.26], [1.4, 6.12, 12.26], [-6.14, 5.17, 12.26], [-0.0, 0.0, 14.03], [-3.82, 2.82, 14.03], [-2.69, 3.3, 14.03], [-4.95, 2.35, 14.03], [-1.18, 2.82, 15.79], [0.27, 5.64, 15.79], [1.4, 6.12, 15.79], [-6.14, 5.17, 15.79], [-0.0, 0.0, 17.56], [-3.82, 2.82, 17.56], [-2.69, 3.3, 17.56], [-4.95, 2.35, 17.56], [-1.18, 2.82, 19.33], [0.27, 5.64, 19.33], [1.4, 6.12, 19.33], [-6.14, 5.17, 19.33], [-12.91, 5.64, 21.08], [-3.83, 2.82, 21.06], [-2.7, 3.31, 21.06], [-4.96, 2.34, 21.08], [-1.19, 2.82, 22.89], [0.26, 5.64, 22.79], [1.37, 6.17, 22.79], [-6.11, 5.12, 22.82], [-2.34, 5.67, 24.53], [-3.81, 2.85, 24.47], [-2.79, 3.53, 24.43], [-4.83, 2.17, 24.47], [-7.72, 9.4, 49.01], [-10.72, 5.63, 47.46], [-7.72, 9.41, 45.91], [-10.73, 5.62, 42.85], [-7.72, 9.39, 41.3], [-10.73, 5.62, 39.75], [-7.73, 9.39, 36.64], [-10.73, 5.62, 35.09], [-7.72, 9.39, 33.54], [-10.74, 5.62, 30.48], [-7.73, 9.38, 28.94], [-10.73, 5.61, 27.38], [-12.33, 6.58, 49.01], [0.48, 2.81, 47.46], [-12.33, 6.59, 45.91], [0.48, 2.8, 42.85], [-12.34, 6.57, 41.3], [0.47, 2.8, 39.75], [-12.34, 6.57, 36.64], [0.47, 2.8, 35.09], [-12.34, 6.57, 33.54], [0.47, 2.79, 30.49], [-12.34, 6.57, 28.93], [0.47, 2.8, 27.4], [-9.17, 6.58, 49.01], [-9.27, 8.46, 47.46], [-9.17, 6.59, 45.91], [-9.27, 8.44, 42.85], [-9.18, 6.57, 41.3], [-9.28, 8.44, 39.75], [-9.18, 6.57, 36.64], [-9.28, 8.44, 35.09], [-9.18, 6.57, 33.54], [-9.28, 8.43, 30.49], [-9.18, 6.57, 28.93], [-9.27, 8.43, 27.39], [-10.88, 9.4, 49.01], [1.93, 5.63, 47.46], [-10.88, 9.41, 45.91], [1.93, 5.62, 42.85], [-10.89, 9.39, 41.3], [1.93, 5.62, 39.75], [-10.89, 9.39, 36.64], [1.93, 5.62, 35.09], [-10.89, 9.39, 33.54], [1.92, 5.62, 30.48], [-10.89, 9.38, 28.94], [1.93, 5.61, 27.37], [0.32, 6.58, 49.01], [-2.68, 2.81, 47.46], [0.32, 6.59, 45.91], [-2.69, 2.8, 42.85], [0.31, 6.57, 41.3], [-2.69, 2.8, 39.75], [0.31, 6.57, 36.64], [-2.69, 2.8, 35.09], [0.31, 6.57, 33.54], [-2.7, 2.78, 30.49], [0.31, 6.56, 28.93], [-2.69, 2.78, 27.4], [-4.3, 3.76, 49.01], [-4.39, 5.63, 47.46], [-4.29, 3.76, 45.91], [-4.4, 5.62, 42.85], [-4.3, 3.75, 41.3], [-4.4, 5.62, 39.75], [-4.3, 3.75, 36.64], [-4.4, 5.62, 35.09], [-4.3, 3.75, 33.54], [-4.4, 5.61, 30.48], [-4.31, 3.73, 28.93], [-4.4, 5.61, 27.37], [-1.13, 3.76, 49.01], [-1.23, 5.63, 47.46], [-1.13, 3.76, 45.91], [-1.24, 5.62, 42.85], [-1.14, 3.75, 41.3], [-1.24, 5.62, 39.75], [-1.14, 3.75, 36.64], [-1.24, 5.62, 35.09], [-1.14, 3.75, 33.54], [-1.25, 5.61, 30.47], [-1.15, 3.73, 28.94], [-1.25, 5.6, 27.37], [-2.84, 6.58, 49.01], [-5.85, 2.81, 47.46], [-2.84, 6.59, 45.91], [-5.85, 2.8, 42.85], [-2.85, 6.57, 41.3], [-5.85, 2.8, 39.75], [-2.85, 6.57, 36.64], [-5.85, 2.8, 35.09], [-2.85, 6.57, 33.54], [-5.85, 2.79, 30.49], [-2.86, 6.57, 28.93], [-5.87, 2.8, 27.39], [-7.46, 3.76, 49.01], [-7.56, 5.63, 47.46], [-7.46, 3.76, 45.91], [-7.56, 5.62, 42.85], [-7.46, 3.75, 41.3], [-7.56, 5.62, 39.75], [-7.47, 3.75, 36.64], [-7.56, 5.62, 35.09], [-7.47, 3.75, 33.54], [-7.57, 5.62, 30.48], [-7.47, 3.73, 28.95], [-7.57, 5.61, 27.39], [-6.01, 6.58, 49.01], [-6.1, 8.46, 47.46], [-6.0, 6.59, 45.91], [-6.11, 8.44, 42.85], [-6.01, 6.57, 41.3], [-6.11, 8.44, 39.75], [-6.02, 6.57, 36.64], [-6.11, 8.44, 35.09], [-6.01, 6.57, 33.54], [-6.12, 8.43, 30.5], [-6.02, 6.57, 28.94], [-6.11, 8.44, 27.41]], "relaxed_positions_A": [[-2.36, 5.64, 7.2], [-6.18, 8.46, 6.99], [-5.17, 9.16, 7.0], [-7.2, 7.77, 7.0], [-6.45, 2.82, 8.62], [-5.0, 5.64, 8.8], [-3.91, 6.21, 8.81], [-11.35, 5.08, 8.82], [-2.36, 5.64, 10.55], [-6.19, 8.46, 10.5], [-5.06, 8.96, 10.49], [-7.31, 7.97, 10.49], [-6.46, 2.82, 12.26], [-5.0, 5.64, 12.26], [-3.87, 6.12, 12.26], [-11.41, 5.17, 12.26], [-2.37, 5.64, 14.03], [-6.19, 8.46, 14.03], [-5.05, 8.94, 14.03], [-7.32, 7.99, 14.03], [-6.46, 2.82, 15.79], [-5.0, 5.64, 15.79], [-3.87, 6.12, 15.79], [-11.41, 5.17, 15.79], [-2.37, 5.64, 17.56], [-6.19, 8.46, 17.56], [-5.05, 8.94, 17.56], [-7.32, 7.99, 17.56], [-6.46, 2.82, 19.33], [-5.0, 5.64, 19.33], [-3.87, 6.12, 19.33], [-11.41, 5.17, 19.33], [-2.37, 5.64, 21.06], [-6.19, 8.46, 21.07], [-5.06, 8.95, 21.07], [-7.32, 7.97, 21.08], [-6.46, 2.82, 22.9], [-5.0, 5.65, 22.82], [-3.89, 6.17, 22.81], [-11.39, 5.11, 22.82], [-7.64, 5.64, 24.49], [-6.2, 8.46, 24.49], [-5.16, 9.12, 24.48], [-7.23, 7.8, 24.5], [-7.63, 5.64, 7.2], [-11.46, 8.46, 6.99], [-10.44, 9.16, 7.0], [0.44, 2.12, 7.0], [-8.82, 8.47, 8.62], [-10.27, 5.64, 8.8], [-9.19, 6.21, 8.81], [-0.81, 5.08, 8.82], [-7.64, 5.64, 10.55], [1.45, 2.82, 10.5], [-10.33, 8.96, 10.49], [0.33, 2.33, 10.49], [-8.82, 8.46, 12.26], [-10.28, 5.64, 12.26], [-9.14, 6.12, 12.26], [-0.86, 5.17, 12.26], [-7.64, 5.64, 14.03], [1.45, 2.82, 14.03], [-10.33, 8.94, 14.03], [0.32, 2.35, 14.03], [-8.82, 8.46, 15.79], [-10.28, 5.64, 15.79], [-9.14, 6.12, 15.79], [-0.86, 5.17, 15.79], [-7.64, 5.64, 17.56], [1.45, 2.82, 17.56], [-10.33, 8.94, 17.56], [0.32, 2.35, 17.56], [-8.82, 8.46, 19.33], [-10.28, 5.64, 19.33], [-9.14, 6.12, 19.33], [-0.86, 5.17, 19.33], [-7.64, 5.64, 21.07], [-11.46, 8.46, 21.07], [-10.33, 8.94, 21.08], [0.32, 2.34, 21.06], [-8.83, 8.45, 22.9], [-10.28, 5.63, 22.82], [-9.17, 6.15, 22.83], [-0.85, 5.12, 22.79], [2.87, 5.62, 24.48], [1.43, 2.79, 24.47], [-10.46, 9.11, 24.49], [0.41, 2.11, 24.43], [-12.91, 5.64, 7.2], [-3.82, 2.82, 6.99], [-2.8, 3.51, 7.0], [-4.83, 2.12, 7.0], [-1.18, 2.82, 8.62], [0.28, 5.64, 8.8], [1.36, 6.21, 8.81], [-6.08, 5.08, 8.82], [-12.91, 5.64, 10.55], [-3.82, 2.82, 10.5], [-2.69, 3.31, 10.49], [-4.95, 2.33, 10.49], [-1.18, 2.82, 12.26], [0.27, 5.64, 12.26], [1.4, 6.12, 12.26], [-6.14, 5.17, 12.26], [0.0, 0.0, 14.03], [-3.82, 2.82, 14.03], [-2.69, 3.3, 14.03], [-4.95, 2.35, 14.03], [-1.18, 2.82, 15.79], [0.27, 5.64, 15.79], [1.4, 6.12, 15.79], [-6.14, 5.17, 15.79], [0.0, 0.0, 17.56], [-3.82, 2.82, 17.56], [-2.69, 3.3, 17.56], [-4.95, 2.35, 17.56], [-1.18, 2.82, 19.33], [0.27, 5.64, 19.33], [1.4, 6.12, 19.33], [-6.14, 5.17, 19.33], [-12.91, 5.64, 21.06], [-3.83, 2.82, 21.07], [-2.7, 3.3, 21.07], [-4.96, 2.34, 21.08], [-1.19, 2.82, 22.87], [0.26, 5.64, 22.79], [1.38, 6.15, 22.79], [-6.11, 5.13, 22.83], [-2.35, 5.66, 24.48], [-3.81, 2.84, 24.48], [-2.79, 3.52, 24.44], [-4.83, 2.15, 24.49], [-7.69, 9.42, 49.1], [-10.7, 5.65, 47.55], [-7.69, 9.42, 46.0], [-10.7, 5.64, 42.93], [-7.7, 9.41, 41.39], [-10.7, 5.64, 39.84], [-7.7, 9.41, 36.73], [-10.7, 5.64, 35.18], [-7.7, 9.41, 33.63], [-10.74, 5.62, 30.51], [-7.73, 9.39, 28.97], [-10.74, 5.62, 27.41], [-12.31, 6.6, 49.1], [0.51, 2.83, 47.55], [-12.31, 6.6, 46.0], [0.5, 2.82, 42.93], [-12.31, 6.59, 41.39], [0.5, 2.82, 39.84], [-12.32, 6.59, 36.73], [0.5, 2.82, 35.18], [-12.32, 6.59, 33.63], [0.47, 2.8, 30.52], [-12.34, 6.58, 28.96], [0.47, 2.81, 27.43], [-9.14, 6.6, 49.1], [-9.24, 8.47, 47.55], [-9.14, 6.6, 46.0], [-9.25, 8.46, 42.93], [-9.15, 6.59, 41.39], [-9.25, 8.46, 39.84], [-9.15, 6.59, 36.73], [-9.25, 8.46, 35.18], [-9.15, 6.59, 33.63], [-9.28, 8.44, 30.52], [-9.18, 6.58, 28.97], [-9.28, 8.44, 27.42], [-10.86, 9.42, 49.1], [1.96, 5.65, 47.55], [-10.85, 9.42, 46.0], [1.95, 5.64, 42.93], [-10.86, 9.41, 41.39], [1.95, 5.64, 39.84], [-10.86, 9.41, 36.73], [1.95, 5.64, 35.18], [-10.86, 9.41, 33.63], [1.92, 5.62, 30.51], [-10.88, 9.39, 28.97], [1.93, 5.62, 27.42], [0.35, 6.6, 49.1], [-2.66, 2.83, 47.55], [0.35, 6.6, 46.0], [-2.66, 2.82, 42.93], [0.34, 6.59, 41.39], [-2.66, 2.82, 39.84], [0.34, 6.59, 36.73], [-2.67, 2.82, 35.18], [0.34, 6.59, 33.63], [-2.7, 2.79, 30.52], [0.31, 6.57, 28.97], [-2.69, 2.78, 27.43], [-4.27, 3.78, 49.1], [-4.37, 5.65, 47.55], [-4.27, 3.78, 46.0], [-4.37, 5.64, 42.93], [-4.28, 3.77, 41.39], [-4.38, 5.64, 39.84], [-4.28, 3.77, 36.73], [-4.38, 5.64, 35.18], [-4.28, 3.77, 33.63], [-4.4, 5.62, 30.51], [-4.31, 3.74, 28.96], [-4.41, 5.61, 27.4], [-1.11, 3.78, 49.1], [-1.2, 5.65, 47.55], [-1.1, 3.78, 46.0], [-1.21, 5.64, 42.93], [-1.11, 3.77, 41.39], [-1.21, 5.64, 39.84], [-1.12, 3.77, 36.73], [-1.21, 5.64, 35.18], [-1.11, 3.77, 33.63], [-1.25, 5.62, 30.51], [-1.15, 3.74, 28.97], [-1.25, 5.61, 27.41], [-2.82, 6.6, 49.1], [-5.82, 2.83, 47.55], [-2.82, 6.6, 46.0], [-5.83, 2.82, 42.93], [-2.82, 6.59, 41.39], [-5.83, 2.82, 39.84], [-2.83, 6.59, 36.73], [-5.83, 2.82, 35.18], [-2.82, 6.59, 33.63], [-5.85, 2.79, 30.52], [-2.86, 6.57, 28.96], [-5.87, 2.81, 27.42], [-7.43, 3.78, 49.1], [-7.53, 5.65, 47.55], [-7.43, 3.78, 46.0], [-7.54, 5.64, 42.93], [-7.44, 3.77, 41.39], [-7.54, 5.64, 39.84], [-7.44, 3.77, 36.73], [-7.54, 5.64, 35.18], [-7.44, 3.77, 33.63], [-7.57, 5.62, 30.52], [-7.47, 3.74, 28.98], [-7.57, 5.61, 27.43], [-5.98, 6.6, 49.1], [-6.08, 8.47, 47.55], [-5.98, 6.6, 46.0], [-6.08, 8.46, 42.93], [-5.99, 6.59, 41.39], [-6.09, 8.46, 39.84], [-5.99, 6.59, 36.73], [-6.09, 8.46, 35.18], [-5.99, 6.59, 33.63], [-6.12, 8.44, 30.53], [-6.02, 6.57, 28.97], [-6.12, 8.44, 27.44]], "largest_force_eV_per_A": 0.077}, "run_times": ["structure search with the learned potential PET-MAD and D3 (252 atoms): 760 s on 16 vCPUs (AMD EPYC).", "r²SCAN+rVV10 potentials and edges of a bulk crystal in our DFT code, 2 runs (4 to 6 atoms): 4 to 7 s each on 16 vCPUs (AMD EPYC).", "HSE06 band edges of a bulk crystal in our DFT code, 2 runs (4 to 6 atoms): 6 to 10 s each on 16 vCPUs (AMD EPYC).", "r²SCAN+rVV10 relaxation of a slab in our DFT code, 3 runs (120 to 252 atoms): 61 to 1,313 s each on 16 vCPUs (AMD EPYC, Intel Xeon).", "r²SCAN+rVV10 single point of a slab in our DFT code, 3 runs (120 to 252 atoms): 83 to 602 s each on 16 vCPUs (Intel Xeon)."]}